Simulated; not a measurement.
{"formula": "Ca2YCu9", "space_group": "P6_3/mmc", "property": "Bader charges", "method": {"name": "r²SCAN, with Bader's analysis of the density", "program": "our DFT code", "known_error": "In our tests on over 100 crystals, our DFT code's and VASP's mean charges of an element differed by 0.01 e in the median, and by about 0.3 e at most, in perchlorates, where our DFT code's match a calculation with all the electrons."}, "notes": ["Sites are numbered by element in the order of the structure's list, and are given only where an element's atoms differ by 0.05 e or more.", "A Bader charge is not an oxidation state: in a salt it's usually smaller, and in an alloy it also counts how the atoms share the space.", "Our own script averages the atoms' charges, and gives any maximum of the density on a bond between two like atoms of a non-metal or metalloid to those atoms.", "Electrons between the atoms, as in an electride, count as an atom's unless the density has a maximum there."], "values": {"mean_charges_e": {"Ca": 1.29, "Y": 1.72, "Cu": -0.48}, "charges_of_unlike_sites_e": {"Cu1": -0.66, "Cu2": -0.38, "Cu3": -0.36, "Cu4": -0.48}, "mean_basin_volumes_Å3": {"Ca": 13.3, "Y": 15.7, "Cu": 16.2}}, "structure": {"cell": {"a": 5.086, "c": 16.814}, "sites": [["Ca", "4f", "1/3", "2/3", 0.0386], ["Y", "2c", "1/3", "2/3", 0.25], ["Cu", "2a", 0, 0, 0], ["Cu", "2b", 0, 0, 0.25], ["Cu", "2d", "1/3", "2/3", 0.75], ["Cu", "12k", 0.1661, 0.3322, 0.6298]], "relaxed_in": "r²SCAN", "starting_structure": "a guess, made by putting other elements into another crystal's structure, and relaxing or resizing it with learned potentials"}, "ground_state": {"method": "r²SCAN", "program": "our DFT code", "energy_above_hull_meV_per_atom": 23, "magnetic_order": "none"}, "run_times": {"this_property": ["Our DFT code, r²SCAN single point with Bader charges (24 atoms, 300 k-points): 49 s on 16 vCPUs (Intel Xeon)."]}}